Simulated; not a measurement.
{"formula": "Sc3VO7", "space_group": "C222_1", "property": "lattice thermal conductivity", "of": {"temperature_K": 300}, "method": {"name": "harmonic phonons by finite displacements in r²SCAN", "program": "Our DFT code for the forces and phonopy 4.13 for the interpolation, with our own scripts for the force constants and sums", "known_error": "In our tests of r²SCAN, 11 of 136 crystals with a measured structure had an imaginary mode, and in 7 crystals whose lowest mode was at 20i to 73i cm⁻¹, VASP's lay within 9 cm⁻¹ of it."}, "notes": ["The remaining notes are on the crystal's structure and ground state.", "The gap in r²SCAN is typically 20 to 30% too narrow, by our tests."], "caution": "Some of these results are doubtful; see the notes after them.", "structure": {"cell": {"a": 7.125, "b": 9.779, "c": 6.895}, "sites": [["Sc", "4a", 0.0582, 0, 0], ["Sc", "8c", 0.2294, 0.2712, 0.7621], ["V", "4a", 0.5133, 0, 0], ["O", "4b", 0, 0.1265, 0.25], ["O", "4b", 0, 0.5685, 0.25], ["O", "4b", 0, 0.8539, 0.25], ["O", "8c", 0.1711, 0.3713, 0.0558], ["O", "8c", 0.2049, 0.3735, 0.4761]], "relaxed_in": "r²SCAN", "starting_structure": "a guess, made by putting other elements into a known structure and scaling its cell"}, "values": {"conductivity_W_per_m_K": null}, "ground_state": {"method": "r²SCAN", "program": "our DFT code", "energy_above_hull_meV_per_atom": 70, "magnetic_order": "none"}, "notes_on_the_results": {"notes": ["No conductivity was calculated, since the Boltzmann equation needs every phonon to be real.", "There are imaginary modes at 3 of the 6 wavevectors that were calculated. The lowest calculated mode is 145i cm⁻¹ at Γ. It has 81% of its kinetic energy on V and 13% on O, and moves the atoms mostly along c. V moves furthest. So the crystal would distort at 0 K, unless zero-point motion prevents it. Heat can make such a structure stable, which harmonic phonons can't show."]}, "run_times": {"this_property": ["Our DFT code, r²SCAN single point (22 atoms, 128 k-points): 74 s on 4 vCPUs (AMD EPYC).", "Our DFT code, r²SCAN single point, 157 runs: from 15 s (22 atoms, 128 k-points) to 80 s (44 atoms, 64 k-points) on 16 vCPUs (AMD EPYC), summing to 1.7 h.", "Our DFT code, r²SCAN DFPT permittivity and Born charges with their ground state (22 atoms, 60 k-points, further k-points of its own for the field's response): 33 s on 16 vCPUs (AMD EPYC).", "phonopy, phonon spectrum and thermal properties from given force constants (22 atoms): 5 s on 4 vCPUs (AMD EPYC).", "phonopy, phonon density of states from given force constants (22 atoms): 3 s on 4 vCPUs (AMD EPYC).", "Together these used 27 vCPU-hours."]}}